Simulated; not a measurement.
{"series": "Guests in ordered Ti₂CN, between the sites", "what_changes": "the guest", "about": "These values are gathered from the members' own records, and the series may have further members that aren't given here. A pair of members is compared in the methods that have both. The methods disagree on it if two put it in opposite orders, each by more than any stated margin, and it's otherwise too close to tell if one is within that margin. Signs are counted likewise. A percentage is null where the mean size is within the margin. Agreement between methods doesn't show that they're right.", "quantities": [{"quantity": "the solution energy from the guest's element, in eV", "methods_and_checks": ["Calculated in the DFT code at 0 K, at r²SCAN's structures, which began from a learned potential's search. The other methods are single points. These solution energies haven't been checked against measurements."], "members": [{"member": "Li", "r²SCAN": 4.05, "PBEsol": 4.04, "RPBE": 3.97, "optB86b-vdW": 3.97}, {"member": "Be", "r²SCAN": 3.47, "PBEsol": 3.24, "RPBE": 3.15, "optB86b-vdW": 3.22}, {"member": "Na", "r²SCAN": 9.72, "PBEsol": 9.99, "RPBE": 9.66, "optB86b-vdW": 9.72}, {"member": "Mg", "r²SCAN": 8.82, "PBEsol": 8.96, "RPBE": 8.54, "optB86b-vdW": 8.67}, {"member": "Al", "r²SCAN": 7.52, "PBEsol": 7.53, "RPBE": 7.09, "optB86b-vdW": 7.3}, {"member": "Si", "r²SCAN": 7.09, "PBEsol": 6.77, "RPBE": 6.54, "optB86b-vdW": 6.85}, {"member": "V", "r²SCAN": 7.42, "PBEsol": 7.25, "RPBE": 6.99, "optB86b-vdW": 7.17}, {"member": "Cr", "r²SCAN": 7.45, "PBEsol": 6.93, "RPBE": 6.76, "optB86b-vdW": 6.89}, {"member": "Mn", "r²SCAN": 6.83, "PBEsol": 6.3, "RPBE": 6.16, "optB86b-vdW": 6.24}, {"member": "Fe", "r²SCAN": 6.49, "PBEsol": 5.88, "RPBE": 5.81, "optB86b-vdW": 5.86}, {"member": "Co", "r²SCAN": 5.56, "PBEsol": 5.33, "RPBE": 5.22, "optB86b-vdW": 5.31}, {"member": "Ni", "r²SCAN": 5.24, "PBEsol": 5.24, "RPBE": 5.1, "optB86b-vdW": 5.23}, {"member": "Cu", "r²SCAN": 6.63, "PBEsol": 6.63, "RPBE": 6.47, "optB86b-vdW": 6.63}, {"member": "Zn", "r²SCAN": 8.02, "PBEsol": 7.98, "RPBE": 7.81, "optB86b-vdW": 7.97}, {"member": "Ga", "note": "In its lowest form the guest has taken a host atom's site, and pushed that atom out.", "r²SCAN": 8.99, "PBEsol": 8.5, "RPBE": 8.39, "optB86b-vdW": 8.57}, {"member": "Ge", "note": "In its lowest form the guest has taken a host atom's site, and pushed that atom out.", "r²SCAN": 9.02, "PBEsol": 8.48, "RPBE": 8.38, "optB86b-vdW": 8.57}, {"member": "Nb", "note": "In its lowest form the guest has taken a host atom's site, and pushed that atom out.", "r²SCAN": 9.26, "PBEsol": 8.98, "RPBE": 8.63, "optB86b-vdW": 8.88}, {"member": "Mo", "r²SCAN": 9.97, "PBEsol": 9.73, "RPBE": 9.23, "optB86b-vdW": 9.62}, {"member": "Ru", "r²SCAN": 8.89, "PBEsol": 8.9, "RPBE": 8.35, "optB86b-vdW": 8.81}, {"member": "Pd", "note": "In its lowest form the guest has taken a host atom's site, and pushed that atom out.", "r²SCAN": 8.24, "PBEsol": 7.66, "RPBE": 7.55, "optB86b-vdW": 7.78}, {"member": "Ag", "note": "In its lowest form the guest has taken a host atom's site, and pushed that atom out.", "r²SCAN": 10.94, "PBEsol": 10.5, "RPBE": 10.16, "optB86b-vdW": 10.42}, {"member": "Cd", "note": "In its lowest form the guest has taken a host atom's site, and pushed that atom out.", "r²SCAN": 12.07, "PBEsol": 11.58, "RPBE": 11.3, "optB86b-vdW": 11.56}, {"member": "In", "note": "In its lowest form the guest has taken a host atom's site, and pushed that atom out.", "r²SCAN": 12.84, "PBEsol": 12.28, "RPBE": 12.06, "optB86b-vdW": 12.3}, {"member": "Sn", "note": "In its lowest form the guest has taken a host atom's site, and pushed that atom out.", "r²SCAN": 12.79, "PBEsol": 12.27, "RPBE": 11.88, "optB86b-vdW": 12.22}, {"member": "Sb", "note": "In its lowest form the guest has taken a host atom's site, and pushed that atom out.", "r²SCAN": 12.4, "PBEsol": 11.47, "RPBE": 11.39, "optB86b-vdW": 11.66}, {"member": "Ta", "note": "In its lowest form the guest has taken a host atom's site, and pushed that atom out.", "r²SCAN": 9.11, "PBEsol": 8.85, "RPBE": 8.5, "optB86b-vdW": 8.74}, {"member": "W", "note": "In its lowest form the guest has taken a host atom's site, and pushed that atom out.", "r²SCAN": 10.73, "PBEsol": 10.33, "RPBE": 9.95, "optB86b-vdW": 10.24}, {"member": "Re", "r²SCAN": 10.18, "PBEsol": 10.02, "RPBE": 9.5, "optB86b-vdW": 9.92}, {"member": "Os", "r²SCAN": 10.08, "PBEsol": 10.06, "RPBE": 9.42, "optB86b-vdW": 9.93}, {"member": "Ir", "r²SCAN": 9.65, "PBEsol": 9.75, "RPBE": 9.03, "optB86b-vdW": 9.59}, {"member": "Pt", "note": "In its lowest form the guest has taken a host atom's site, and pushed that atom out.", "r²SCAN": 9.2, "PBEsol": 9.22, "RPBE": 8.56, "optB86b-vdW": 9.02}, {"member": "Au", "note": "In its lowest form the guest has taken a host atom's site, and pushed that atom out.", "r²SCAN": 10.48, "PBEsol": 10.23, "RPBE": 9.75, "optB86b-vdW": 10.1}], "agreement": {"margin": 0.05, "PBEsol against r²SCAN": {"on_each_member's_sign": {"agree": 32, "disagree": 0}, "on_each_pair's_order": {"agree": 477, "disagree": 11, "too_close_to_tell": 8}, "mean_difference": -0.258, "mean_absolute_difference_as_percent_of_the_mean_size": 3.4, "mean_absolute_difference_in_changes_between_members_as_percent_of_their_mean_size": 11.7}, "RPBE against r²SCAN": {"on_each_member's_sign": {"agree": 32, "disagree": 0}, "on_each_pair's_order": {"agree": 481, "disagree": 8, "too_close_to_tell": 7}, "mean_difference": -0.558, "mean_absolute_difference_as_percent_of_the_mean_size": 6.4, "mean_absolute_difference_in_changes_between_members_as_percent_of_their_mean_size": 10.1}, "optB86b-vdW against r²SCAN": {"on_each_member's_sign": {"agree": 32, "disagree": 0}, "on_each_pair's_order": {"agree": 481, "disagree": 9, "too_close_to_tell": 6}, "mean_difference": -0.318, "mean_absolute_difference_as_percent_of_the_mean_size": 3.7, "mean_absolute_difference_in_changes_between_members_as_percent_of_their_mean_size": 9.0}}}, {"quantity": "the migration barrier as an interstitial, along the easiest direction, in eV", "methods_and_checks": ["Calculated in the DFT code at 0 K, at r²SCAN's structures, which began from a learned potential's search. The other methods are single points. Interstitials' barriers in compounds haven't been checked against measurements."], "members": [{"member": "Li", "r²SCAN": 1.49, "PBEsol": 1.49, "RPBE": 1.35, "optB86b-vdW": 1.47}, {"member": "Be", "r²SCAN": 1.78, "PBEsol": 1.86, "RPBE": 1.69, "optB86b-vdW": 1.77}, {"member": "Na", "r²SCAN": 0.72, "PBEsol": 0.65, "RPBE": 0.63, "optB86b-vdW": 0.66}, {"member": "Mg", "r²SCAN": 1.14, "PBEsol": 1.07, "RPBE": 1.02, "optB86b-vdW": 1.08}, {"member": "Al", "r²SCAN": 1.33, "PBEsol": 1.3, "RPBE": 1.25, "optB86b-vdW": 1.29}, {"member": "Si", "r²SCAN": 1.44, "PBEsol": 1.45, "RPBE": 1.42, "optB86b-vdW": 1.41}, {"member": "V", "r²SCAN": 0.66, "PBEsol": 0.72, "RPBE": 0.64, "optB86b-vdW": 0.67}, {"member": "Cr", "r²SCAN": 0.52, "PBEsol": 0.63, "RPBE": 0.51, "optB86b-vdW": 0.56}, {"member": "Mn", "r²SCAN": 0.26, "PBEsol": 0.28, "RPBE": 0.22, "optB86b-vdW": 0.25}, {"member": "Fe", "r²SCAN": 0.4, "PBEsol": 0.25, "RPBE": 0.3, "optB86b-vdW": 0.28}, {"member": "Co", "r²SCAN": 0.92, "PBEsol": 0.82, "RPBE": 0.79, "optB86b-vdW": 0.81}, {"member": "Ni", "r²SCAN": 1.35, "PBEsol": 1.32, "RPBE": 1.21, "optB86b-vdW": 1.26}, {"member": "Cu", "r²SCAN": 1.49, "PBEsol": 1.5, "RPBE": 1.35, "optB86b-vdW": 1.42}, {"member": "Zn", "r²SCAN": 1.47, "PBEsol": 1.48, "RPBE": 1.35, "optB86b-vdW": 1.41}, {"member": "Ga", "note": "In its lowest form the guest has taken a host atom's site, and pushed that atom out.", "r²SCAN": 1.18, "PBEsol": 1.57, "RPBE": 1.36, "optB86b-vdW": 1.44}, {"member": "Ge", "note": "In its lowest form the guest has taken a host atom's site, and pushed that atom out.", "r²SCAN": 1.98, "PBEsol": 2.21, "RPBE": 2.0, "optB86b-vdW": 2.12}, {"member": "Nb", "note": "In its lowest form the guest has taken a host atom's site, and pushed that atom out.", "r²SCAN": 1.71, "PBEsol": 1.86, "RPBE": 1.55, "optB86b-vdW": 1.77}, {"member": "Mo", "r²SCAN": 1.14, "PBEsol": 1.12, "RPBE": 1.1, "optB86b-vdW": 1.11}, {"member": "Ru", "r²SCAN": 0.79, "PBEsol": 0.8, "RPBE": 0.72, "optB86b-vdW": 0.75}, {"member": "Pd", "note": "In its lowest form the guest has taken a host atom's site, and pushed that atom out.", "r²SCAN": 1.72, "PBEsol": 2.26, "RPBE": 1.88, "optB86b-vdW": 2.04}, {"member": "Ag", "note": "In its lowest form the guest has taken a host atom's site, and pushed that atom out.", "r²SCAN": 1.53, "PBEsol": 1.8, "RPBE": 1.7, "optB86b-vdW": 1.79}, {"member": "Cd", "note": "In its lowest form the guest has taken a host atom's site, and pushed that atom out.", "r²SCAN": 1.77, "PBEsol": 2.15, "RPBE": 1.98, "optB86b-vdW": 2.03}, {"member": "In", "note": "In its lowest form the guest has taken a host atom's site, and pushed that atom out.", "r²SCAN": 1.79, "PBEsol": 2.28, "RPBE": 1.99, "optB86b-vdW": 2.12}, {"member": "Sn", "note": "In its lowest form the guest has taken a host atom's site, and pushed that atom out.", "r²SCAN": 2.61, "PBEsol": 2.94, "RPBE": 2.69, "optB86b-vdW": 2.85}, {"member": "Sb", "note": "In its lowest form the guest has taken a host atom's site, and pushed that atom out.", "r²SCAN": 3.92, "PBEsol": 4.49, "RPBE": 3.88, "optB86b-vdW": 4.21}, {"member": "Ta", "note": "In its lowest form the guest has taken a host atom's site, and pushed that atom out.", "r²SCAN": 2.08, "PBEsol": 2.24, "RPBE": 1.94, "optB86b-vdW": 2.15}, {"member": "W", "note": "In its lowest form the guest has taken a host atom's site, and pushed that atom out.", "r²SCAN": 1.12, "PBEsol": 1.25, "RPBE": 1.02, "optB86b-vdW": 1.16}, {"member": "Re", "r²SCAN": 1.13, "PBEsol": 1.24, "RPBE": 1.06, "optB86b-vdW": 1.15}, {"member": "Os", "r²SCAN": 0.96, "PBEsol": 1.03, "RPBE": 0.91, "optB86b-vdW": 0.95}, {"member": "Ir", "r²SCAN": 0.67, "PBEsol": 0.76, "RPBE": 0.67, "optB86b-vdW": 0.72}, {"member": "Pt", "note": "In its lowest form the guest has taken a host atom's site, and pushed that atom out.", "r²SCAN": 1.38, "PBEsol": 1.38, "RPBE": 1.41, "optB86b-vdW": 1.45}, {"member": "Au", "note": "In its lowest form the guest has taken a host atom's site, and pushed that atom out.", "r²SCAN": 2.36, "PBEsol": 2.41, "RPBE": 2.3, "optB86b-vdW": 2.44}], "agreement": {"margin": 0.05, "PBEsol against r²SCAN": {"on_each_member's_sign": {"agree": 32, "disagree": 0}, "on_each_pair's_order": {"agree": 446, "disagree": 10, "too_close_to_tell": 40}, "mean_difference": 0.119, "mean_absolute_difference_as_percent_of_the_mean_size": 10.6, "mean_absolute_difference_in_changes_between_members_as_percent_of_their_mean_size": 26.7}, "RPBE against r²SCAN": {"on_each_member's_sign": {"agree": 32, "disagree": 0}, "on_each_pair's_order": {"agree": 448, "disagree": 8, "too_close_to_tell": 40}, "mean_difference": -0.0287, "mean_absolute_difference_as_percent_of_the_mean_size": 6.7, "mean_absolute_difference_in_changes_between_members_as_percent_of_their_mean_size": 15.5}, "optB86b-vdW against r²SCAN": {"on_each_member's_sign": {"agree": 32, "disagree": 0}, "on_each_pair's_order": {"agree": 447, "disagree": 3, "too_close_to_tell": 46}, "mean_difference": 0.0556, "mean_absolute_difference_as_percent_of_the_mean_size": 7.4, "mean_absolute_difference_in_changes_between_members_as_percent_of_their_mean_size": 19.4}}}]}